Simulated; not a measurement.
{"reaction": "CoCl2 + H2 → CoH2Cl2", "what": "Oxidative addition in the gas: the metal inserts into the H–H bond of H2.", "about": "One reaction of two uncharged molecules in the gas. The first is a precursor for atomic layer or chemical vapour deposition, a fragment of one or the product of its earlier exchanges, and the other a co-reactant, etchant, by-product or radical that it may meet. Such reactions run where doses overlap, and are only analogues of those on a surface. The reaction was listed by rule, so the same pair may react faster in another way, and its molecules may never have been made. Each is taken as a monomer, though some, such as BH3 and many of Al's, dimerise. Formulas show which atoms are joined, and no multiple bonds.", "method": {"program": "PySCF 2.15.1, in Gaussian basis sets with density fitting. Elements beyond Kr have scalar-relativistic core potentials, and lighter ones no relativity.", "search": "The learned potential OrbMol-v2 searched each molecule's shapes, conformers and spins. It sought the path from random guesses with the bonds half made, and by drawing the free molecules together, and followed each saddle down on both sides. Isomers of one complex are taken to interconvert freely.", "structures": "The lowest few forms of each molecule and the lowest path's saddles were relaxed in ωB97X-D3(BJ), in def2-TZVP with def2-SVP on C and H. So were that path's intermediates, and the reactants' complex and the deepest one where the potential binds them by over 34 kJ/mol, in one whole spin. That functional also gave the harmonic vibrations (by finite differences), the dipoles, the Mayer bond orders and the Hirshfeld charges, whose free atoms are spherical, spin-restricted Hartree–Fock ones.", "energies": "Single points on those structures in def2-TZVPD, with no counterpoise correction. ωB97M-V is the main method, and each molecule has the spin that is lowest in it. Open shells are unrestricted, and so is a singlet saddle, pair's complex or molecule with a partly filled d shell, where ωB97X-D3(BJ) finds that lower. Those states were tested for stability only in that functional, from which the others start. The d⁰ molecules of Cr, Ru and Os were tested too, unless a doubt says otherwise, but are taken as open shells only where all four functionals prefer that by 8 kJ/mol or more, since exact exchange favours it. Other singlet molecules are restricted and untested. r²SCAN has no exact exchange, and usually puts barriers too low. Spin–orbit coupling is left out, but for the levels of free O, OH and halogen atoms, which are from separate first-order PBE0 runs in our DFT code.", "CCSD(T)": "On restricted Hartree–Fock orbitals with a frozen core, in def2-TZVPP, plus MP2's change on going to def2-QZVPP. It isn't extrapolated to a complete basis. Transition metals' outer s and p shells, and the d shells of Ga to Br and In to I, are correlated in these valence bases with no counterpoise correction, which overbinds their saddles and complexes (by up to 26 kJ/mol, or 39%, in a few tests in MP2).", "thermal_terms": "Ideal gases at 1 bar, of rigid rotors with unscaled harmonic vibrations, each in one conformer. The entropy of modes under about 100 cm⁻¹ is damped by Grimme's formula. All the methods share these terms."}, "known_errors": ["Against measurements on small molecules, ωB97M-V missed three of our five marks. Its reaction enthalpies are off by 7 kJ/mol on average (8%) in 27 cases with no transition metal, which passed, and by 20 (24%) in 14 with one, which missed. Its 16 rates of abstraction are off threefold on average, which passed. Its 12 other rates are off twentyfold, and their changes between like cases by 106%, which missed. The worst are its only two of transition metals: Ti(NMe2)4 with NH3 is ten million times too slow, for no known reason, and Fe(CO)4 with H2, which changes spin, 20,000 times too fast. Its 20 activation energies are off by 7 kJ/mol (42%), which missed. In that order CCSD(T), which lacks that Ti case, is off by 6%, 16%, elevenfold, eightfold and 21%. Four more cases have no calculated rate. Nearly all the rates are of silanes and germanes, and none is of Mo, W, Ru, Rh or Ir, nor of an exchange between centres, a silylation, an addition to an oxo or a transfer of O.", "In 47 random cases with a rate, most of them small, a separate search from other random starts gave one over ten times higher in 1 (2%), by 300,000 times, and over ten times lower in 2.", "DFT refines only the potential's lowest saddle for a stage, unless that fails. "], "caution": "Some of these results are doubtful; see the notes after them.", "molecules": {"CoCl2": {"spin": "quartet", "charges_e": ["Co +0.44"], "dipole_D": 0.0, "symmetry_number": 2}, "H2": {"spin": "singlet", "reacting_bonds": ["H–H 0.76 Å, order 1.00"], "dipole_D": 0.0, "symmetry_number": 2}, "CoH2Cl2": {"spin": "doublet", "reacting_bonds": ["Co–H 1.42 Å, order 0.88"], "charges_e": ["Co +0.23"], "dipole_D": 0.23, "symmetry_number": 2}}, "the_parted_bond_in_the_product": "H–H 2.12 Å, order 0.00", "reaction_enthalpy_at_298_K_kJ_mol": {"ωB97M-V": 211.4, "PW6B95-D3(BJ)": 200.8, "PBE0-D3(BJ)": 191.3, "r²SCAN-D4": 117.3, "CCSD(T)": 152.5, "range": "94.1 kJ/mol, 54% of their mean size", "signs": "agree"}, "of_which_zero_point_kJ_mol": 10.3, "reaction_entropy_at_298_K_J_mol_K": -108.2, "ωB97M-V_reaction_free_energy_at_1_bar_kJ_mol": {"100 °C": 251.5, "200 °C": 262.1, "300 °C": 272.8, "400 °C": 283.4}, "paths": [{"whole_spin": "doublet", "tries": 240, "path": "None was found, which doesn't show that the reaction is slow."}, {"whole_spin": "quartet", "tries": 240, "path": "None was found, which doesn't show that the reaction is slow."}], "doubts": ["Some of these results are doubtful; see the notes after them."], "notes_on_the_results": {"caution": ["No quartet minimum was found for CoH2Cl2. In ωB97X-D3(BJ) every such start rearranged, the best to a form at least 211 kJ/mol lower, in which a new H–H bond has formed. So the values below are for a high-lying doublet, and not for what the pair would really form."], "doubts": ["In ωB97X-D3(BJ) CoH2Cl2 has a quartet form at least 211 kJ/mol lower, in which a new H–H bond has formed, so it may not last."]}, "run_times": ["search over shapes, conformers and spins, with the learned potential OrbMol-v2, 3 runs (2 to 5 atoms): 10 to 26 s each on 4 vCPUs (AMD EPYC, Intel Xeon).", "ωB97X-D3(BJ) relaxations and vibrations, and single points in four functionals, in PySCF, 2 runs (3 to 5 atoms): 1,022 to 1,052 s each on 16 vCPUs (AMD EPYC).", "ωB97X-D3(BJ) relaxations and vibrations, and single points in four functionals, in PySCF (2 atoms): 8 s on 4 vCPUs (AMD EPYC).", "search for a reaction's path, with the learned potential OrbMol-v2, 4 runs (5 atoms): 101 to 184 s each on 16 vCPUs (AMD EPYC).", "CCSD(T) in a triple-zeta basis, and MP2 in that and a quadruple-zeta one, in PySCF, 2 runs (3 to 5 atoms): 379 to 960 s each on 8 vCPUs (AMD EPYC).", "CCSD(T) in a triple-zeta basis, and MP2 in that and a quadruple-zeta one, in PySCF (2 atoms): 4 s on 4 vCPUs (AMD EPYC)."]}